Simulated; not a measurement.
{"formula": "MgGe2O5", "space_group": "P-1", "property": "phonon spectrum", "method": {"name": "harmonic phonons by finite displacements in r²SCAN", "program": "The DFT code for the forces and phonopy 4.13 for the interpolation, with our own scripts for the force constants and sums", "known_error": "In our tests of r²SCAN on insulators without moments, the highest optical frequency at Γ, without any longitudinal shift, was typically 1.3% from the measured one (91 crystals) and the entropy at 298 K 1.2% (62), with nine in ten within about 6 and 4%, but one soft polar mode was 30% too low."}, "notes": ["The force constants are from frozen waves at 8 distinct wavevectors, on a superlattice that is at least 10 Å across.", "The LO–TO splitting is from Born charges and ε∞ found by perturbation theory with r²SCAN.", "The optical frequencies at Γ are without the shift of the longitudinal modes.", "The sums over the modes are given whether or not the crystal survives to each temperature, and leave out anharmonicity and thermal expansion.", "An instability between the calculated wavevectors could be missed, as could a weak one to a uniform strain.", "The Debye temperature is that of a Debye spectrum with the same mean frequency, and can lie far from the usual one, which rests on the sound waves.", "The dispersion's lines are in the reciprocal axes of the conventional cell, and run from Γ up to the wave that doubles the primitive cell. A point with * is interpolated, which is least sure for the lowest branches, and can make a real mode imaginary. At ζ = 0 the longitudinal modes have their shift for that direction.", "Wavevectors q are in the reciprocal axes of the conventional cell.", "The remaining notes are on the crystal's structure and ground state.", "The gap in r²SCAN is typically 20 to 30% too narrow, by our tests."], "caution": "The crystal's structure or ground state is in some doubt; see the notes after the results.", "structure": {"cell": {"a": 5.081, "b": 5.491, "c": 6.727, "alpha": 105.87, "beta": 97.64, "gamma": 111.55}, "sites": [["Mg", "2i", 0.3628, 0.7321, 0.2604], ["Ge", "1a", 0, 0, 0], ["Ge", "1b", 0, 0, 0.5], ["Ge", "2i", 0.3083, 0.678, 0.7593], ["O", "2i", 0.0087, 0.356, 0.1507], ["O", "2i", 0.1215, 0.9542, 0.2504], ["O", "2i", 0.2847, 0.8559, 0.5776], ["O", "2i", 0.3122, 0.359, 0.6218], ["O", "2i", 0.408, 0.1965, 0.0045]], "relaxed_in": "r²SCAN", "starting_structure": "a guess, made by putting other elements into another crystal's structure, and relaxing or resizing it with learned potentials"}, "values": {"has_imaginary_modes": false, "highest_frequency_cm-1": 881, "optical_frequencies_at_gamma_cm-1": [146, 160, 167, 170, 174, 198, 198, 228, 244, 261, 286, 290, 302, 313, 321, 325, 335, 336, 341, 355, 375, 389, 394, 415, 425, 449, 451, 491, 509, 526, 530, 535, 540, 574, 604, 666, 683, 690, 716, 748, 757, 778, 787, 820, 858], "highest_longitudinal_frequency_at_gamma_cm-1": 873, "frequencies_at_zone_boundary_cm-1": {"q = (0, 0, 1/2)": [91, 100, 108, 124, 166, 175, 190, 191, 193, 215, 228, 243, 251, 275, 279, 286, 306, 311, 329, 348, 355, 357, 370, 371, 396, 415, 422, 436, 446, 460, 495, 498, 499, 522, 548, 566, 578, 615, 685, 689, 717, 731, 743, 747, 798, 812, 842, 871], "q = (0, 1/2, 0)": [92, 113, 129, 154, 155, 168, 186, 193, 208, 223, 234, 238, 249, 263, 278, 284, 294, 311, 323, 339, 350, 358, 362, 384, 403, 415, 427, 434, 434, 463, 468, 506, 521, 553, 573, 578, 580, 606, 673, 699, 715, 723, 764, 775, 781, 806, 819, 876], "q = (1/2, 0, 0)": [100, 109, 132, 152, 170, 173, 184, 188, 202, 205, 216, 226, 246, 254, 261, 287, 287, 306, 323, 327, 346, 354, 373, 384, 391, 424, 425, 429, 449, 461, 490, 510, 523, 541, 556, 567, 592, 632, 656, 683, 727, 728, 758, 775, 787, 806, 827, 846], "q = (0, 1/2, 1/2)": [104, 109, 124, 135, 172, 193, 199, 203, 218, 220, 234, 235, 248, 263, 265, 284, 295, 305, 335, 348, 355, 358, 362, 399, 404, 406, 415, 431, 438, 448, 474, 505, 526, 544, 554, 572, 590, 594, 682, 708, 714, 729, 756, 758, 789, 795, 831, 881], "q = (1/2, 0, 1/2)": [119, 134, 144, 158, 162, 181, 186, 191, 193, 201, 227, 231, 244, 262, 270, 271, 294, 302, 321, 332, 360, 362, 372, 379, 395, 397, 416, 423, 453, 463, 502, 502, 508, 547, 567, 586, 589, 602, 679, 685, 698, 724, 763, 772, 788, 811, 827, 852], "q = (1/2, 1/2, 0)": [122, 123, 126, 158, 164, 172, 183, 187, 203, 212, 224, 243, 256, 263, 280, 297, 304, 304, 327, 328, 358, 367, 373, 380, 385, 391, 411, 433, 448, 485, 497, 501, 516, 541, 566, 584, 584, 611, 649, 692, 718, 728, 764, 784, 787, 812, 831, 852], "q = (1/2, 1/2, 1/2)": [140, 140, 151, 161, 171, 173, 183, 195, 208, 218, 218, 234, 256, 258, 271, 277, 302, 325, 339, 350, 353, 358, 359, 383, 385, 392, 416, 426, 461, 464, 491, 506, 534, 535, 556, 560, 592, 595, 676, 688, 731, 733, 748, 755, 791, 810, 838, 859]}, "dispersion_cm-1": {"(ζ, 0, 0)": {"ζ = 0": [0, 0, 0, 146, 162, 170, 171, 174, 198, 201, 228, 247, 264, 289, 290, 303, 313, 325, 325, 336, 339, 349, 362, 375, 394, 415, 424, 426, 449, 482, 491, 509, 526, 531, 535, 574, 575, 640, 666, 686, 690, 748, 752, 778, 787, 804, 832, 858], "ζ = 1/4*": [59, 74, 123, 137, 148, 167, 171, 182, 196, 224, 235, 238, 251, 267, 268, 289, 293, 312, 322, 332, 353, 359, 364, 388, 402, 412, 417, 438, 448, 466, 483, 515, 526, 532, 546, 569, 585, 636, 661, 685, 703, 742, 756, 778, 789, 802, 830, 852], "ζ = 1/2": [100, 109, 132, 152, 170, 173, 184, 188, 202, 205, 216, 226, 246, 254, 261, 287, 287, 306, 323, 327, 346, 354, 373, 384, 391, 424, 425, 429, 449, 461, 490, 510, 523, 541, 556, 567, 592, 632, 656, 683, 727, 728, 758, 775, 787, 806, 827, 846]}, "(0, ζ, 0)": {"ζ = 0": [0, 0, 0, 146, 166, 170, 174, 174, 198, 198, 228, 254, 261, 287, 290, 305, 313, 323, 325, 336, 340, 348, 375, 377, 394, 403, 415, 435, 449, 482, 492, 509, 526, 535, 535, 574, 591, 606, 666, 690, 705, 728, 748, 777, 787, 790, 858, 869], "ζ = 1/4*": [61, 75, 120, 139, 147, 167, 177, 190, 211, 212, 233, 247, 251, 270, 281, 285, 299, 323, 328, 339, 345, 363, 372, 381, 399, 408, 419, 432, 446, 468, 475, 514, 520, 545, 548, 576, 597, 601, 669, 698, 707, 726, 754, 774, 786, 794, 843, 874], "ζ = 1/2": [92, 113, 129, 154, 155, 168, 186, 193, 208, 223, 234, 238, 249, 263, 278, 284, 294, 311, 323, 339, 350, 358, 362, 384, 403, 415, 427, 434, 434, 463, 468, 506, 521, 553, 573, 578, 580, 606, 673, 699, 715, 723, 764, 775, 781, 806, 819, 876]}, "(0, 0, ζ)": {"ζ = 0": [0, 0, 0, 146, 161, 170, 174, 176, 198, 198, 237, 246, 265, 290, 293, 302, 313, 321, 325, 336, 339, 352, 375, 383, 394, 411, 415, 429, 449, 481, 500, 509, 526, 531, 535, 541, 574, 623, 666, 690, 692, 742, 748, 777, 787, 813, 852, 858], "ζ = 1/4*": [54, 59, 104, 140, 149, 163, 177, 185, 197, 211, 238, 252, 255, 279, 287, 291, 310, 314, 335, 339, 346, 353, 371, 383, 395, 409, 424, 429, 443, 475, 496, 503, 510, 529, 541, 556, 576, 619, 674, 688, 704, 741, 744, 762, 794, 812, 846, 866], "ζ = 1/2": [91, 100, 108, 124, 166, 175, 190, 191, 193, 215, 228, 243, 251, 275, 279, 286, 306, 311, 329, 348, 355, 357, 370, 371, 396, 415, 422, 436, 446, 460, 495, 498, 499, 522, 548, 566, 578, 615, 685, 689, 717, 731, 743, 747, 798, 812, 842, 871]}}, "density_of_states": {"bin_width_cm-1": 50, "percent_of_modes": [0, 1, 6, 9, 9, 9, 8, 9, 8, 5, 6, 6, 2, 4, 5, 6, 4, 2]}, "mean_frequency_cm-1": 426, "mean_frequency_by_element_cm-1": {"Mg": 304, "Ge": 291, "O": 505}, "debye_temperature_of_the_mean_frequency_K": 817, "widest_gap_cm-1": 0, "zero_point_energy_meV_per_atom": 79.2, "vibrational_free_energy_meV_per_atom": {"50 K": 79, "100 K": 78, "200 K": 72, "298 K": 60, "600 K": -11, "1000 K": -160}, "vibrational_entropy_J_per_K_mol_atoms": {"50 K": 0.5, "100 K": 2.7, "200 K": 9.1, "298 K": 15.2, "600 K": 29.4, "1000 K": 41.3}, "isochoric_heat_capacity_J_per_K_mol_atoms": {"50 K": 1.4, "100 K": 5.6, "200 K": 13.1, "298 K": 17.5, "600 K": 22.5, "1000 K": 24.0}, "isochoric_specific_heat_at_298_K_J_per_g_K": 0.561, "mean_on_site_force_constant_N_per_m": {"Mg": 156, "Ge": 495, "O": 280}, "rms_displacement_along_one_axis_at_298_K_Å": {"Mg": 0.08, "Ge": 0.057, "O": 0.071}, "rms_displacement_along_one_axis_at_0_K_Å": {"Mg": 0.053, "Ge": 0.033, "O": 0.052}, "rms_displacement_by_axis_at_298_K_Å": {"Mg": {"a": 0.07, "b": 0.069, "c": 0.099}, "Ge": {"a": 0.057, "b": 0.056, "c": 0.055}, "O": {"a": 0.068, "b": 0.071, "c": 0.072}}}, "ground_state": {"method": "r²SCAN", "program": "dft", "energy_above_hull_meV_per_atom": 33, "magnetic_order": "none"}, "notes_on_the_results": {"notes": ["The zone's boundary is listed only where a wave doubles the cell. The softest mode there has 69% of its kinetic energy on Ge and 22% on O, and moves the atoms mostly along b. Ge moves furthest.", "The spectrum has no gap wider than 6 cm⁻¹.", "The remaining notes are on the crystal's structure and ground state.", "Learned potentials relaxed some other structures of this formula and put them higher, and DFT didn't calculate them, so one may still be lower."]}, "run_times": {"this_property": ["r²SCAN single point, 55 runs (16 atoms, 96 k-points): 17 to 32 s each on 4 vCPUs (AMD EPYC), summing to 22 min.", "r²SCAN single point, 177 runs (32 atoms, 48 k-points): 11 to 27 s each on 16 vCPUs (AMD EPYC), summing to 44 min.", "r²SCAN DFPT permittivity and Born charges with their ground state (16 atoms, 60 k-points, further k-points of its own for the field's response): 16 s on 16 vCPUs (AMD EPYC).", "phonopy, phonon spectrum and thermal properties from given force constants (16 atoms): 26 s on 4 vCPUs (Intel Xeon).", "phonopy, phonon density of states from given force constants (16 atoms): 12 s on 4 vCPUs (Intel Xeon).", "phonopy, phonon dispersion from given force constants (16 atoms): 1 s on 4 vCPUs (Intel Xeon).", "Together these used 13 vCPU-hours."]}}